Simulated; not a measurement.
{"formula": "Fe15Ni", "space_group": "Pm-3m", "property": "Bader charges", "method": {"name": "r²SCAN, with Bader's analysis of the density", "program": "our DFT code", "known_error": "In our tests on over 100 crystals, our DFT code's and VASP's mean charges of an element differed by 0.01 e in the median, and by about 0.3 e at most, in perchlorates, where our DFT code's match a calculation with all the electrons."}, "notes": ["Sites are numbered by element in the order of the structure's list, and are given only where an element's atoms differ by 0.05 e or more.", "A Bader charge is not an oxidation state: in a salt it's usually smaller, and in an alloy it also counts how the atoms share the space.", "Our own script averages the atoms' charges, and gives any maximum of the density on a bond between two like atoms of a non-metal or metalloid to those atoms.", "Electrons between the atoms, as in an electride, count as an atom's unless the density has a maximum there.", "The remaining notes are on the crystal's structure and ground state.", "r²SCAN can give a metal moments that are too large, or that the real one lacks, and can choose the wrong order."], "structure": {"cell": {"a": 5.709}, "sites": [["Fe", "1a", 0, 0, 0], ["Fe", "3c", 0, 0.5, 0.5], ["Fe", "3d", 0.5, 0, 0], ["Fe", "8g", 0.2505, 0.2505, 0.2505], ["Ni", "1b", 0.5, 0.5, 0.5]], "relaxed_in": "r²SCAN", "starting_structure": "a guess, made by putting other elements into another crystal's structure, and relaxing or resizing it with learned potentials"}, "values": {"mean_charges_e": {"Fe": 0.03, "Ni": -0.42}, "charges_of_unlike_sites_e": {"Fe1": -0.01, "Fe2": -0.01, "Fe3": 0.0, "Fe4": 0.06}, "mean_basin_volumes_Å3": {"Fe": 11.6, "Ni": 12.4}}, "ground_state": {"method": "r²SCAN", "program": "our DFT code", "energy_above_hull_meV_per_atom": 0, "magnetic_order": "ferromagnetic"}, "run_times": {"this_property": ["Our DFT code, r²SCAN single point with Bader charges (16 atoms, 1,372 k-points, spin-polarised): 67 s on 16 vCPUs (AMD EPYC)."]}}